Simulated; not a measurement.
{"property": "how strain changes a point defect's energies", "host": "wurtzite GaN", "formula": "GaN", "defect": "Tc on a site of Ga", "symbol": "Tc_Ga", "method": "Plane-wave PAW DFT, in a supercell of 300 sites with one k-point at Γ, Gaussian smearing of 0.01 eV and no symmetry, at 0 K and without vibrations, dispersion or spin–orbit coupling. Each charge starts from its own lowest site, structure and spin, which a search of many sites, rebonded shapes and random moves had found in r²SCAN and HSE06, without strain. HSE06 relaxed the atoms to 0.005 eV/Å without strain, and to 0.01 at each strain of the series. DD-r²SCAN and r²SCAN each moved the atoms again, without strain. Each method has its own lattice and elastic constants, and its cutoff's middle is 510 eV in HSE06, 570 eV in DD-r²SCAN and 570 eV in r²SCAN. DD-r²SCAN is a dielectric-dependent global hybrid on r²SCAN, whose 18.4% of exact exchange is the inverse of r²SCAN's optical permittivity. G₀W₀ gives only the slope of the host's gap, on r²SCAN's orbitals and lattice and among 6×6×2 k-points, and warned that its gap or screening isn't converged. Each relaxed cell was searched for lower electronic states, with an open shell's net spin held. A strained one starts from the unstrained structure and magnetic order, so another form may come lower under strain. Dipoles come from the stress less the perfect supercell's, averaged over the defect's own symmetry. Charged formation energies have Kumagai and Oba's correction, with r²SCAN's static permittivity and its slope in the strain. Their dipoles take the band edge's own slope, in place of the program's estimated offset.", "known_error": "Against measurements, and as a share of their mean size, HSE06 missed the volumes of 12 dopants in Si, Ge, GaAs and diamond by 20% on average, the pressure shifts of 16 levels in Si, Ge, GaAs and InP by 19%, and the traceless dipoles of 6 defects in Si and diamond by 26%, with every clear sign right. Most of those levels' shifts are largely the band's own. No other host was checked, and so no oxide or nitride.", "definitions": "Strain and stress are positive in tension. The conventional cell's a lies along x and its b in the plane of x and y, and tensors are listed as xx, yy, zz, yz, xz and xy. The elastic dipole is minus the formation energy's slope in the strain, with the atoms' chemical potentials fixed. The relaxation volume is that energy's slope in the pressure, where 1 Å³ is 6.24 meV/GPa. It's the crystal's change of volume at a fixed number of sites. An atom's listed neighbours are only its nearest, and may leave out bonds that are over about a tenth longer. A charged defect's values depend on where its electrons go, and have the Fermi level tied to the valence band's top unless they name the conduction band. Where a strain splits either edge, dipoles and slopes take its mean, while the series takes the highest valence state and the lowest conduction one. Under biaxial strain the crystal is a film on the named plane with a free face, and under uniaxial stress a bar along the named direction with free sides, both by linear elasticity. Planes or directions that are alike in HSE06 are listed apart where another method tells them apart. They may be alike only by chance. Otherwise that method's state has less symmetry, or a slight distortion was averaged away in HSE06, and then which of them is singled out is arbitrary. Slopes are for the printed orientation under each equivalent plane or direction. The series takes at each sign the one that lowers the energy most, as if the defect could turn. Each charge is oriented and turned by itself, so the difference of two charges' printed slopes needn't be a level's. The values hold only for the printed form and its copies under the host's symmetry. Any form on an unlike site or along an unlike bond (basal instead of along c, or the reverse) wasn't strained, though it can lie close in energy and have slopes of the other sign.", "notes": [], "host_crystal": {"space_group": "P6_3mc", "a_b_c_Å": {"HSE06": [3.185, 3.185, 5.178], "DD-r²SCAN": [3.171, 3.171, 5.157], "r²SCAN": [3.184, 3.184, 5.184]}, "volume_per_atom_Å3": {"HSE06": 11.37, "DD-r²SCAN": 11.23, "r²SCAN": 11.38}, "bulk_modulus_GPa": {"HSE06": 199, "DD-r²SCAN": 209, "r²SCAN": 196}, "elastic_constants_in_HSE06_GPa": {"C11": 368, "C12": 134, "C13": 96, "C33": 402, "C44": 101, "C66": 117}, "band_gap_eV": {"HSE06": 3.22, "DD-r²SCAN": 3.81, "r²SCAN": 2.37}, "gap_under_pressure_meV_per_GPa": {"HSE06": 38.6, "DD-r²SCAN": 37.6, "r²SCAN": 35.7, "G₀W₀": 46.2}, "dipole_to_add_per_unit_charge_for_the_conduction_band_in_HSE06_eV": [5.9, 5.9, 11.2, 0.0, 0.0, 0.0]}, "states": [{"charge": 2, "net_spin_μB": 2, "structure_in_HSE06": {"point_group_within_0.04_Å": "3m", "in_words": "One Tc has 4 N at 1.90 to 1.92 Å, and lies on a site of Ga, which in the perfect crystal has 4 neighbours at a mean 1.95 Å. The largest moments, in μB, are 1.40 on Tc.", "nearest_atoms_Å": ["Tc 0.00 0.00 0.00", "N 1.57 -0.91 -0.57", "N 0.00 1.81 -0.57", "N -1.57 -0.91 -0.57", "N 0.00 0.00 1.92"]}, "Bader_charges_and_volumes_in_HSE06": "Tc +1.83 e and 12.2 Å³; the perfect host's Ga +1.69 e and 9.1 Å³; the perfect host's N -1.69 e and 13.7 Å³", "elastic_dipole_eV": {"HSE06": [8.1, 8.1, 0.6, 0.0, 0.0, 0.0], "DD-r²SCAN": [8.8, 8.8, 0.8, 0.0, 0.0, 0.0], "r²SCAN": [9.1, 9.1, 1.2, 0.0, 0.0, 0.0]}, "relaxation_volume_Å3": {"HSE06": 4.5, "DD-r²SCAN": 4.7, "r²SCAN": 5.3}, "relaxation_volume_with_the_Fermi_level_at_the_conduction_band_Å3": {"HSE06": 16.9, "DD-r²SCAN": 16.7, "r²SCAN": 16.7}, "slopes_of_the_formation_energy": {"meV_per_%_of_biaxial_strain": {"(0 0 1)": {"HSE06": -159, "DD-r²SCAN": -171, "r²SCAN": -177}}, "meV_per_%_of_strain_under_uniaxial_stress": {"[1 0 0], [1 1 0], [0 1 0]": {"HSE06": -54, "DD-r²SCAN": -58, "r²SCAN": -60}}}}, {"charge": 1, "net_spin_μB": 1, "structure_in_HSE06": {"point_group_within_0.04_Å": "m", "in_words": "One Tc has 4 N at 1.92 to 2.02 Å, and lies on a site of Ga, which in the perfect crystal has 4 neighbours at a mean 1.95 Å. The largest moments, in μB, are 0.76 on Tc.", "nearest_atoms_Å": ["Tc 0.00 0.00 0.00", "N 1.64 0.86 -0.52", "N -1.64 0.86 -0.52", "N 0.00 -1.90 -0.53", "N 0.00 -0.06 2.02"]}, "Bader_charges_and_volumes_in_HSE06": "Tc +1.60 e and 13.2 Å³", "elastic_dipole_eV": {"HSE06": [6.7, 5.3, 0.5, 0.0, 0.0, 0.0], "DD-r²SCAN": [7.0, 6.3, 0.6, 0.1, 0.2, 0.7], "r²SCAN": [7.0, 6.3, 0.9, 0.1, -0.1, -0.6]}, "relaxation_volume_Å3": {"HSE06": 3.3, "DD-r²SCAN": 3.5, "r²SCAN": 3.9}, "relaxation_volume_with_the_Fermi_level_at_the_conduction_band_Å3": {"HSE06": 9.5, "DD-r²SCAN": 9.6, "r²SCAN": 9.6}, "slopes_of_the_formation_energy": {"meV_per_%_of_biaxial_strain": {"(0 0 1)": {"HSE06": -117, "DD-r²SCAN": -130, "r²SCAN": -129}}, "meV_per_%_of_strain_under_uniaxial_stress": {"[1 0 0]": {"HSE06": -49, "DD-r²SCAN": -49, "r²SCAN": -48}, "[1 1 0]": {"HSE06": -35, "DD-r²SCAN": -49, "r²SCAN": -34}, "[0 1 0]": {"HSE06": -35, "DD-r²SCAN": -34, "r²SCAN": -48}}}}, {"charge": 0, "net_spin_μB": 0, "structure_in_HSE06": {"point_group_within_0.1_Å": "3m", "in_words": "One Tc has 4 N at 2.00 to 2.08 Å, and lies on a site of Ga, which in the perfect crystal has 4 neighbours at a mean 1.95 Å.", "nearest_atoms_Å": ["Tc 0.00 0.00 0.00", "N 1.67 -0.96 -0.54", "N 0.00 1.92 -0.54", "N -1.67 -0.96 -0.54", "N 0.00 0.00 2.08"]}, "Bader_charges_and_volumes_in_HSE06": "Tc +1.31 e and 14.3 Å³", "elastic_dipole_eV": {"HSE06": [5.5, 5.5, 2.9, 0.0, 0.0, 0.0], "DD-r²SCAN": [6.1, 6.1, 3.1, 0.0, 0.0, 0.0], "r²SCAN": [5.7, 5.7, 3.0, 0.0, 0.0, 0.0]}, "relaxation_volume_Å3": {"HSE06": 3.7, "DD-r²SCAN": 3.9, "r²SCAN": 3.9}, "slopes_of_the_formation_energy": {"meV_per_%_of_biaxial_strain": {"(0 0 1)": {"HSE06": -97, "DD-r²SCAN": -108, "r²SCAN": -101}}, "meV_per_%_of_strain_under_uniaxial_stress": {"[1 0 0], [1 1 0], [0 1 0]": {"HSE06": -33, "DD-r²SCAN": -36, "r²SCAN": -34}}}}], "levels": [{"transition": "(+2/+1)", "above_the_valence_band_eV": {"HSE06": 1.49, "DD-r²SCAN": 1.78, "r²SCAN": 1.17}, "growth_of_its_distance_from_the_valence_band_meV_per_GPa": {"HSE06": -7, "DD-r²SCAN": -7, "r²SCAN": -9}, "growth_of_its_distance_from_the_conduction_band_meV_per_GPa": {"HSE06": 46, "DD-r²SCAN": 45, "r²SCAN": 44}}, {"transition": "(+1/0)", "above_the_valence_band_eV": {"HSE06": 2.36, "DD-r²SCAN": 2.63, "r²SCAN": 1.96}, "growth_of_its_distance_from_the_valence_band_meV_per_GPa": {"HSE06": 2, "DD-r²SCAN": 2, "r²SCAN": 0}, "growth_of_its_distance_from_the_conduction_band_meV_per_GPa": {"HSE06": 36, "DD-r²SCAN": 35, "r²SCAN": 35}}], "agreement_of_the_methods": "Each of the defect's volumes and slopes has 3 methods. Of the 16 that aren't close to zero, they agree on every sign, and their range is a median 9% of the largest size. They agree on the order of the charges' volumes.", "series_in_HSE06": {"hydrostatic_pressure": {"volume_change_%": [-1.5, 0.0, 1.5], "pressure_GPa": [3.09, 0.0, -2.88], "band_gap_eV": [3.341, 3.225, 3.11], "charge_+2": {"change_in_formation_energy_meV": [85, 0, -82], "the_same_at_the_conduction_band_meV": [317, 0, -312], "mean_distance_from_Tc_to_its_4_nearest_N_Å": [1.899, 1.905, 1.91]}, "charge_+1": {"change_in_formation_energy_meV": [63, 0, -60], "the_same_at_the_conduction_band_meV": [179, 0, -175], "mean_distance_from_Tc_to_its_4_nearest_N_Å": [1.954, 1.96, 1.966]}, "charge_0": {"change_in_formation_energy_meV": [71, 0, -68], "mean_distance_from_Tc_to_its_4_nearest_N_Å": [2.012, 2.019, 2.026]}, "(+2/+1)_above_the_valence_band_eV": [1.472, 1.494, 1.515], "(+1/0)_above_the_valence_band_eV": [2.37, 2.362, 2.354]}, "biaxial_strain_on_(0 0 1)": {"strain_%": [-2.0, -1.0, 0.0, 1.0, 2.0], "stress_GPa": [-9.77, -4.71, 0.0, 4.37, 8.4], "volume_change_per_unit_strain": 1.52, "band_gap_eV": [3.321, 3.282, 3.225, 3.094, 2.944], "rise_of_the_valence_top_beyond_its_mean_slope_meV": [15, 4, 0, 62, 137], "charge_+2": {"change_in_formation_energy_meV": [334, 164, 0, -39, -59], "the_same_at_the_conduction_band_meV": [526, 278, 0, -301, -621], "mean_distance_from_Tc_to_its_4_nearest_N_Å": [1.893, 1.899, 1.905, 1.911, 1.917]}, "charge_+1": {"change_in_formation_energy_meV": [244, 120, 0, -56, -101], "the_same_at_the_conduction_band_meV": [340, 177, 0, -187, -382], "mean_distance_from_Tc_to_its_4_nearest_N_Å": [1.946, 1.953, 1.96, 1.968, 1.975]}, "charge_0": {"change_in_formation_energy_meV": [193, 97, 0, -96, -190], "mean_distance_from_Tc_to_its_4_nearest_N_Å": [2.002, 2.01, 2.019, 2.028, 2.037]}, "(+2/+1)_above_the_valence_band_eV": [1.403, 1.45, 1.494, 1.476, 1.451], "(+1/0)_above_the_valence_band_eV": [2.312, 2.339, 2.362, 2.322, 2.273]}, "uniaxial_stress_along_[1 0 0]_unless_another_is_named": {"strain_%": [-1.0, 0.0, 1.0], "stress_GPa": [-3.15, 0.0, 3.02], "volume_change_per_unit_strain": 0.52, "band_gap_eV": [3.206, 3.225, 3.166], "rise_of_the_valence_top_beyond_its_mean_slope_meV": [39, 0, 36], "charge_+2": {"change_in_formation_energy_meV": [130, 0, 15], "the_same_at_the_conduction_band_meV": [92, 0, -103], "mean_distance_from_Tc_to_its_4_nearest_N_Å": [1.903, 1.905, 1.907]}, "charge_+1": {"direction": ["[1 1 0]", null, "[1 0 0]"], "change_in_formation_energy_meV": [68, 0, -14], "the_same_at_the_conduction_band_meV": [49, 0, -73], "mean_distance_from_Tc_to_its_4_nearest_N_Å": [1.958, 1.96, 1.963]}, "charge_0": {"change_in_formation_energy_meV": [32, 0, -34], "mean_distance_from_Tc_to_its_4_nearest_N_Å": [2.017, 2.019, 2.022]}, "(+2/+1)_above_the_valence_band_eV": [1.432, 1.494, 1.465], "(+1/0)_above_the_valence_band_eV": [2.326, 2.362, 2.342]}}, "run_times": ["HSE06 relaxation and search for lower states of the perfect supercell, in the DFT code (300 atoms): 44 s on one H100.", "HSE06 relaxation and search for lower states, in the DFT code, 3 runs (300 atoms): 49 to 186 s each on one H100.", "HSE06 relaxations and searches for lower states under strain of the perfect supercell, in the DFT code, 4 runs (300 atoms): 83 to 145 s each on one H200.", "HSE06 relaxations and searches for lower states under strain, in the DFT code, 3 runs (300 atoms): 343 to 840 s each on one H100.", "DD-r²SCAN relaxation and search for lower states of the perfect supercell, in the DFT code (300 atoms): 58 s on one H200.", "DD-r²SCAN relaxation and search for lower states, in the DFT code, 3 runs (300 atoms): 67 to 251 s each on one H100.", "r²SCAN relaxation and search for lower states of the perfect supercell, in the DFT code (300 atoms): 103 s on 32 vCPUs (AMD EPYC).", "r²SCAN relaxation and search for lower states, in the DFT code, 3 runs (300 atoms): 143 to 1,493 s each on 32 vCPUs (AMD EPYC, Intel Xeon)."]}